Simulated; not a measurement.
{"property": "how strain changes a point defect's energies", "host": "α-Al2O3", "formula": "Al2O3", "defect": "Ge on a site of Al paired with La on a site of Al", "symbol": "Ge_Al–La_Al", "method": "Plane-wave PAW DFT, in a supercell of 190 sites with one k-point away from Γ, Gaussian smearing of 0.01 eV and no symmetry, at 0 K and without vibrations, dispersion or spin–orbit coupling. Each charge starts from its own lowest site, structure and spin, which a search of many sites, rebonded shapes and random moves had found in r²SCAN and HSE06, without strain and with an older build. HSE06 relaxed the atoms to 0.005 eV/Å without strain, and to 0.01 at each strain of the series. DD-r²SCAN and r²SCAN each moved the atoms again, without strain. Each method has its own lattice and elastic constants, and its cutoff's middle is 510 eV in HSE06, 570 eV in DD-r²SCAN and 570 eV in r²SCAN. DD-r²SCAN is a dielectric-dependent global hybrid on r²SCAN, whose 32.2% of exact exchange is the inverse of r²SCAN's optical permittivity. G₀W₀ gives only the slope of the host's gap, on r²SCAN's orbitals and lattice and among 4×4×4 k-points. Each relaxed cell was searched for lower electronic states, with an open shell's net spin held. A strained one starts from the unstrained structure and magnetic order, so another form may come lower under strain. Dipoles come from the stress less the perfect supercell's, averaged over the defect's own symmetry. Charged formation energies have Kumagai and Oba's correction, with r²SCAN's static permittivity and its slope in the strain. Their dipoles take the band edge's own slope, in place of the program's estimated offset.", "known_error": "Against measurements, and as a share of their mean size, HSE06 missed the volumes of 12 dopants in Si, Ge, GaAs and diamond by 20% on average, the pressure shifts of 16 levels in Si, Ge, GaAs and InP by 19%, and the traceless dipoles of 6 defects in Si and diamond by 26%, with every clear sign right. Most of those levels' shifts are largely the band's own. No other host was checked, and so no oxide or nitride.", "definitions": "Strain and stress are positive in tension. The conventional cell's a lies along x and its b in the plane of x and y, and tensors are listed as xx, yy, zz, yz, xz and xy. The elastic dipole is minus the formation energy's slope in the strain, with the atoms' chemical potentials fixed. The relaxation volume is that energy's slope in the pressure, where 1 Å³ is 6.24 meV/GPa. It's the crystal's change of volume at a fixed number of sites. An atom's listed neighbours are only its nearest, and may leave out bonds that are over about a tenth longer. A charged defect's values depend on where its electrons go, and have the Fermi level tied to the valence band's top unless they name the conduction band. Where a strain splits either edge, dipoles and slopes take its mean, while the series takes the highest valence state and the lowest conduction one. Under biaxial strain the crystal is a film on the named plane with a free face, and under uniaxial stress a bar along the named direction with free sides, both by linear elasticity. Slopes are for the printed orientation under each equivalent plane or direction. The series takes at each sign the one that lowers the energy most, as if the defect could turn. Each charge is oriented and turned by itself, so the difference of two charges' printed slopes needn't be a level's. The values hold only for the printed form and its copies under the host's symmetry. Any form on an unlike site or along an unlike bond wasn't strained, though it can lie close in energy and have slopes of the other sign.", "notes": ["By the search it can also take the charge -3 and +3, at which it wasn't strained.", "All the methods share a supercell and k-point that needn't have the host's symmetry. Where an unpaired electron has nearly equal orbitals to choose from, that can pick one or turn the dipole."], "host_crystal": {"space_group": "R-3c", "a_b_c_Å": {"HSE06": [4.753, 4.753, 12.98], "DD-r²SCAN": [4.719, 4.719, 12.89], "r²SCAN": [4.759, 4.759, 12.996]}, "volume_per_atom_Å3": {"HSE06": 8.46, "DD-r²SCAN": 8.29, "r²SCAN": 8.5}, "bulk_modulus_GPa": {"HSE06": 258, "DD-r²SCAN": 277, "r²SCAN": 255}, "elastic_constants_in_HSE06_GPa": {"C11": 500, "C12": 166, "C13": 121, "C14": 21, "C24": -21, "C33": 503, "C44": 150, "C56": 21, "C66": 167}, "band_gap_eV": {"HSE06": 8.17, "DD-r²SCAN": 10.51, "r²SCAN": 7.15}, "gap_under_pressure_meV_per_GPa": {"HSE06": 51.3, "DD-r²SCAN": 50.2, "r²SCAN": 49.6, "G₀W₀": 56.8}, "dipole_to_add_per_unit_charge_for_the_conduction_band_in_HSE06_eV": [17.6, 17.6, 5.3, 0.0, 0.0, 0.0]}, "states": [{"charge": 2, "net_spin_μB": 1, "structure_in_HSE06": {"point_group_within_0.04_Å": "1", "in_words": "One Ge has 6 O at 1.87 to 1.93 Å, and lies on a site of Al, which in the perfect crystal has 6 neighbours at a mean 1.91 Å. One La has 3 O at 2.13 to 2.21 Å, 3 O at 2.49 to 2.54 Å, 3 O at 2.75 to 2.84 Å and 3 Al at 3.03 to 3.07 Å, and lies 0.62 Å from a site of Al, which in the perfect crystal has 6 neighbours at a mean 1.91 Å. The host's other largest moves are O by 0.62 Å, O by 0.42 Å and O by 0.42 Å. The largest moments, in μB, are 0.49 on O and 0.33 on O.", "nearest_atoms_Å": ["Ge 0.02 -0.04 -1.59", "La -0.02 0.04 1.59", "O 1.65 0.07 -2.49", "O -0.71 -1.50 -2.49", "O -0.89 1.33 -2.50", "O 0.79 -1.32 -0.40", "O -1.50 -0.05 -0.41", "O 0.75 1.31 -0.42", "O -1.10 -1.78 1.82", "O 2.09 -0.14 1.83", "O -0.94 2.03 1.87", "O -1.57 0.09 3.85", "O 0.91 1.28 3.89", "O 0.74 -1.47 3.87", "Al 0.02 2.81 0.38", "Al -2.42 -1.47 0.46", "Al -2.51 1.43 2.73", "O -0.75 4.09 1.69"]}, "Bader_charges_and_volumes_in_HSE06": "Ge +2.60 e and 5.9 Å³; La +2.12 e and 14.7 Å³; the perfect host's Al +2.59 e and 3.1 Å³; the perfect host's O -1.72 e and 12.0 Å³", "elastic_dipole_eV": {"HSE06": [33.3, 28.3, 35.7, 0.2, 1.2, -0.4], "DD-r²SCAN": [36.1, 30.4, 38.2, 0.3, 1.6, -0.5], "r²SCAN": [31.3, 30.3, 34.1, -0.3, 0.5, -0.9]}, "relaxation_volume_Å3": {"HSE06": 20.3, "DD-r²SCAN": 20.3, "r²SCAN": 20.1}, "relaxation_volume_with_the_Fermi_level_at_the_conduction_band_Å3": {"HSE06": 36.7, "DD-r²SCAN": 36.4, "r²SCAN": 36.0}, "slopes_of_the_formation_energy": {"meV_per_%_of_biaxial_strain": {"(0 0 1)": {"HSE06": -444, "DD-r²SCAN": -481, "r²SCAN": -455}}, "meV_per_%_of_strain_under_uniaxial_stress": {"[1 0 0]": {"HSE06": -188, "DD-r²SCAN": -206, "r²SCAN": -167}, "[0 1 0]": {"HSE06": -146, "DD-r²SCAN": -160, "r²SCAN": -168}, "[1 1 0]": {"HSE06": -133, "DD-r²SCAN": -143, "r²SCAN": -146}}}}, {"charge": 1, "net_spin_μB": 0, "structure_in_HSE06": {"point_group_within_0.1_Å": "3", "in_words": "One La has 3 O at 2.13 Å, 3 O at 2.52 Å, 3 O at 2.78 Å and 6 Al at 3.06 to 3.08 Å, and lies 0.62 Å from a site of Al, which in the perfect crystal has 6 neighbours at a mean 1.91 Å. One Ge has 6 O at 1.88 to 1.92 Å, and lies on a site of Al, which in the perfect crystal has 6 neighbours at a mean 1.91 Å. The host's other largest moves are O by 0.47 Å, O by 0.47 Å and O by 0.47 Å.", "nearest_atoms_Å": ["La 0.00 0.00 -1.59", "Ge 0.00 0.00 1.58", "O -0.72 1.47 2.51", "O -0.91 -1.36 2.51", "O 1.63 -0.10 2.51", "O -1.53 0.03 0.42", "O 0.73 -1.34 0.42", "O 0.79 1.31 0.42", "O -0.97 -1.88 -1.82", "O 2.12 0.10 -1.82", "O -1.14 1.78 -1.82", "O 0.72 1.44 -3.86", "O -1.60 -0.09 -3.86", "O 0.88 -1.34 -3.86", "Al -2.44 1.45 -0.45", "Al -0.03 -2.84 -0.45", "Al 2.47 1.39 -0.45", "Al -2.50 -1.44 -2.68", "Al 2.49 -1.44 -2.68", "Al 0.01 2.88 -2.68"]}, "Bader_charges_and_volumes_in_HSE06": "La +2.10 e and 14.6 Å³; Ge +2.59 e and 5.9 Å³", "elastic_dipole_eV": {"HSE06": [33.8, 33.8, 25.1, 0.0, 0.0, 0.0], "DD-r²SCAN": [36.0, 36.0, 26.5, 0.0, 0.0, 0.0], "r²SCAN": [34.3, 34.3, 25.7, 0.0, 0.0, 0.0]}, "relaxation_volume_Å3": {"HSE06": 19.1, "DD-r²SCAN": 18.9, "r²SCAN": 19.6}, "relaxation_volume_with_the_Fermi_level_at_the_conduction_band_Å3": {"HSE06": 27.3, "DD-r²SCAN": 26.9, "r²SCAN": 27.6}, "slopes_of_the_formation_energy": {"meV_per_%_of_biaxial_strain": {"(0 0 1)": {"HSE06": -555, "DD-r²SCAN": -592, "r²SCAN": -565}}, "meV_per_%_of_strain_under_uniaxial_stress": {"[1 0 0], [0 1 0], [1 1 0]": {"HSE06": -195, "DD-r²SCAN": -209, "r²SCAN": -199}}}}, {"charge": -1, "net_spin_μB": 0, "structure_in_HSE06": {"point_group_within_0.1_Å": "1", "in_words": "One La has 3 O at 2.13 to 2.15 Å, 3 O at 2.48 to 2.52 Å, 3 O at 2.78 to 2.91 Å and 4 Al at 2.98 to 3.06 Å, and lies 0.60 Å from a site of Al, which in the perfect crystal has 6 neighbours at a mean 1.91 Å. One Ge has 6 O at 2.04 to 2.31 Å, and lies 0.27 Å from a site of Al, which in the perfect crystal has 6 neighbours at a mean 1.91 Å. The host's other largest moves are O by 0.55 Å, O by 0.48 Å, O by 0.44 Å and O by 0.40 Å.", "nearest_atoms_Å": ["La -1.19 0.73 -0.91", "Ge 1.19 -0.73 0.91", "O 3.12 -0.76 1.52", "O 0.05 -2.31 1.56", "O -0.17 -1.13 -0.76", "O -0.28 2.67 -0.65", "O -3.32 0.66 -0.64", "O 0.21 1.20 1.44", "O 2.05 -1.96 -0.75", "O 1.84 0.73 -0.76", "O 0.30 0.69 -2.90", "O -2.04 -0.55 -2.89", "O -1.96 2.10 -2.87", "O -1.95 -0.68 1.39", "Al 1.21 -0.68 -1.98", "O -2.19 2.15 1.43", "Al 1.24 2.22 0.20", "Al -3.67 -0.64 -2.03", "Al -1.22 3.57 -2.02"]}, "Bader_charges_and_volumes_in_HSE06": "La +2.09 e and 14.7 Å³; Ge +1.42 e and 11.2 Å³", "elastic_dipole_eV": {"HSE06": [57.5, 61.4, 23.0, 0.6, -1.6, 0.6], "DD-r²SCAN": [60.9, 66.4, 24.0, 0.6, -1.8, 0.1], "r²SCAN": [57.2, 61.7, 23.0, 0.8, -1.7, 0.7]}, "relaxation_volume_Å3": {"HSE06": 28.9, "DD-r²SCAN": 28.7, "r²SCAN": 29.2}, "relaxation_volume_with_the_Fermi_level_at_the_conduction_band_Å3": {"HSE06": 20.7, "DD-r²SCAN": 20.6, "r²SCAN": 21.2}, "slopes_of_the_formation_energy": {"meV_per_%_of_biaxial_strain": {"(0 0 1)": {"HSE06": -1079, "DD-r²SCAN": -1157, "r²SCAN": -1081}}, "meV_per_%_of_strain_under_uniaxial_stress": {"[1 0 0]": {"HSE06": -352, "DD-r²SCAN": -371, "r²SCAN": -350}, "[0 1 0]": {"HSE06": -381, "DD-r²SCAN": -423, "r²SCAN": -386}, "[1 1 0]": {"HSE06": -401, "DD-r²SCAN": -431, "r²SCAN": -407}}}}], "levels": [{"transition": "(+2/+1)", "notes": ["In r²SCAN it lies outside the gap."], "above_the_valence_band_eV": {"HSE06": 0.5, "DD-r²SCAN": 1.44, "r²SCAN": -0.05}, "growth_of_its_distance_from_the_valence_band_meV_per_GPa": {"HSE06": -7, "DD-r²SCAN": -9, "r²SCAN": -3}, "growth_of_its_distance_from_the_conduction_band_meV_per_GPa": {"HSE06": 58, "DD-r²SCAN": 59, "r²SCAN": 52}}, {"transition": "(+1/-1)", "notes": ["These charges' lowest forms are different centres, on unlike sites, along unlike axes or with their parts exchanged. So this level and its shifts hold only if the defect can move from one to the other."], "above_the_valence_band_eV": {"HSE06": 5.67, "DD-r²SCAN": 7.07, "r²SCAN": 4.83}, "growth_of_its_distance_from_the_valence_band_meV_per_GPa": {"HSE06": 31, "DD-r²SCAN": 31, "r²SCAN": 30}, "growth_of_its_distance_from_the_conduction_band_meV_per_GPa": {"HSE06": 21, "DD-r²SCAN": 20, "r²SCAN": 20}}], "agreement_of_the_methods": "Each of the defect's volumes and slopes has 3 methods. Of the 20 that aren't close to zero, they agree on every sign, and their range is a median 7% of the largest size. They agree on the order of the charges' volumes.", "series_in_HSE06": {"hydrostatic_pressure": {"volume_change_%": [-1.5, 0.0, 1.5], "pressure_GPa": [3.99, 0.0, -3.74], "band_gap_eV": [8.369, 8.17, 7.973], "charge_+2": {"change_in_formation_energy_meV": [490, 0, -480], "the_same_at_the_conduction_band_meV": [888, 0, -874], "mean_distance_from_Ge_to_its_6_nearest_O_Å": [1.889, 1.897, 1.905], "mean_distance_from_La_to_its_3_nearest_O_Å": [2.143, 2.154, 2.165]}, "charge_+1": {"change_in_formation_energy_meV": [467, 0, -454], "the_same_at_the_conduction_band_meV": [666, 0, -651], "mean_distance_from_La_to_its_3_nearest_O_Å": [2.123, 2.132, 2.141], "mean_distance_from_Ge_to_its_6_nearest_O_Å": [1.889, 1.897, 1.905]}, "charge_-1": {"change_in_formation_energy_meV": [704, 0, -691], "mean_distance_from_La_to_its_3_nearest_O_Å": [2.136, 2.144, 2.153], "mean_distance_from_Ge_to_its_5_nearest_O_Å": [2.138, 2.147, 2.157]}, "(+2/+1)_above_the_valence_band_eV": [0.473, 0.496, 0.522], "(+1/-1)_between_different_centres_above_the_valence_band_eV": [5.793, 5.675, 5.556]}, "biaxial_strain_on_(0 0 1)": {"strain_%": [-2.0, -1.0, 0.0, 1.0, 2.0], "stress_GPa": [-13.01, -6.29, 0.0, 5.88, 11.37], "volume_change_per_unit_strain": 1.52, "band_gap_eV": [8.594, 8.408, 8.17, 7.843, 7.519], "rise_of_the_valence_top_beyond_its_mean_slope_meV": [222, 88, 0, -2, -6], "charge_+2": {"change_in_formation_energy_meV": [1367, 626, 0, -435, -860], "the_same_at_the_conduction_band_meV": [2215, 1102, 0, -1089, -2162], "mean_distance_from_Ge_to_its_6_nearest_O_Å": [1.878, 1.887, 1.897, 1.906, 1.916], "mean_distance_from_La_to_its_3_nearest_O_Å": [2.125, 2.14, 2.154, 2.169, 2.185]}, "charge_+1": {"change_in_formation_energy_meV": [1384, 655, 0, -543, -1066], "the_same_at_the_conduction_band_meV": [1808, 893, 0, -870, -1717], "mean_distance_from_La_to_its_3_nearest_O_Å": [2.106, 2.119, 2.132, 2.145, 2.159], "mean_distance_from_Ge_to_its_6_nearest_O_Å": [1.878, 1.887, 1.897, 1.906, 1.916]}, "charge_-1": {"change_in_formation_energy_meV": [1980, 1003, 0, -1063, -2094], "mean_distance_from_La_to_its_3_nearest_O_Å": [2.119, 2.131, 2.144, 2.157, 2.171], "mean_distance_from_Ge_to_its_5_nearest_O_Å": [2.127, 2.137, 2.147, 2.158, 2.168]}, "(+2/+1)_above_the_valence_band_eV": [0.514, 0.525, 0.496, 0.388, 0.29], "(+1/-1)_between_different_centres_above_the_valence_band_eV": [5.973, 5.849, 5.675, 5.415, 5.161]}, "uniaxial_stress_along_[1 0 0]_unless_another_is_named": {"strain_%": [-1.0, 0.0, 1.0], "stress_GPa": [-4.3, 0.0, 4.23], "volume_change_per_unit_strain": 0.53, "band_gap_eV": [8.242, 8.17, 8.053], "rise_of_the_valence_top_beyond_its_mean_slope_meV": [40, 0, 0], "charge_+2": {"direction": ["[1 1 0]", null, "[1 0 0]"], "change_in_formation_energy_meV": [213, 0, -187], "the_same_at_the_conduction_band_meV": [357, 0, -421], "mean_distance_from_Ge_to_its_6_nearest_O_Å": [1.893, 1.897, 1.9], "mean_distance_from_La_to_its_3_nearest_O_Å": [2.15, 2.154, 2.159]}, "charge_+1": {"change_in_formation_energy_meV": [236, 0, -193], "the_same_at_the_conduction_band_meV": [308, 0, -310], "mean_distance_from_La_to_its_3_nearest_O_Å": [2.127, 2.132, 2.137], "mean_distance_from_Ge_to_its_6_nearest_O_Å": [1.893, 1.897, 1.9]}, "charge_-1": {"direction": ["[1 0 0]", null, "[1 1 0]"], "change_in_formation_energy_meV": [305, 0, -402], "mean_distance_from_La_to_its_3_nearest_O_Å": [2.141, 2.144, 2.15], "mean_distance_from_Ge_to_its_5_nearest_O_Å": [2.148, 2.147, 2.155]}, "(+2/+1)_above_the_valence_band_eV": [0.52, 0.496, 0.49], "(+1/-1)_between_different_centres_above_the_valence_band_eV": [5.709, 5.675, 5.57]}}, "run_times": ["HSE06 relaxation and search for lower states of the perfect supercell, in the DFT code (190 atoms): 35 s on one H200.", "HSE06 relaxation and search for lower states, in the DFT code, 3 runs (190 atoms): 27 to 34 s each on one H100.", "HSE06 relaxations and searches for lower states under strain of the perfect supercell, in the DFT code (190 atoms): 43 s on one H100.", "HSE06 relaxations and searches for lower states under strain of the perfect supercell, in the DFT code, 3 runs (190 atoms): 38 to 74 s each on one H200.", "HSE06 relaxations and searches for lower states under strain, in the DFT code, 3 runs (190 atoms): 183 to 249 s each on one H100.", "DD-r²SCAN relaxation and search for lower states of the perfect supercell, in the DFT code (190 atoms): 36 s on one H200.", "DD-r²SCAN relaxation and search for lower states, in the DFT code, 3 runs (190 atoms): 41 to 52 s each on one H100.", "r²SCAN relaxation and search for lower states of the perfect supercell, in the DFT code (190 atoms): 118 s on 8 vCPUs (AMD EPYC).", "r²SCAN relaxation and search for lower states, in the DFT code, 3 runs (190 atoms): 146 to 387 s each on 8 vCPUs (AMD EPYC 9755)."]}